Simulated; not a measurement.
{"formula": "Ba4YRe2O12", "space_group": "R-3m", "property": "plasma frequency and Fermi velocity", "method": {"name": "r²SCAN", "program": "The DFT code and BoltzTraP2 26.3.1", "known_error": "In our tests on 28 metals, its plasma frequencies missed the measured ones by 13% in the median and were mostly too high, most of all in the magnets Fe and FeSn, at 1.7 and 2.6 times the measured."}, "notes": ["BoltzTraP2 interpolated the bands from 1513 irreducible k-points. The sums over the Fermi surface are at 300 K, without spin–orbit coupling. The plasma frequency is Drude's, unscreened. All electrons are taken to have one mean free path λ, which isn't calculated. Correlations that make electrons heavier are left out.", "These are the figures of the magnetic order that is given, and can change much with that order.", "The remaining notes are on the crystal's structure and ground state.", "Without a U, r²SCAN can turn an insulating oxide or halide with moments into a metal.", "r²SCAN can give a metal moments that are too large, or that the real one lacks, and can choose the wrong order."], "caution": "The crystal's structure or ground state is in some doubt; see the notes after the results.", "structure": {"cell": {"a": 5.833, "c": 28.207}, "sites": [["Ba", "6c", 0, 0, 0.134], ["Ba", "6c", 0, 0, 0.2885], ["Y", "3a", 0, 0, 0], ["Re", "6c", 0, 0, 0.4219], ["O", "18h", 0.1536, 0.8464, 0.6212], ["O", "18h", 0.1562, 0.8438, 0.455]], "relaxed_in": "r²SCAN", "starting_structure": "a guess, made by putting other elements into another crystal's structure, and relaxing or resizing it with learned potentials"}, "values": {"plasma_frequency_eV": 0.77, "rms_fermi_velocity_1e5_m_per_s": 1.18, "resistivity_times_mean_free_path_1e-16_ohm_m2": 105, "lowest_plasma_frequency_eV": 0.7, "highest_plasma_frequency_eV": 0.81, "resistivity_times_mean_free_path_along_best_axis_1e-16_ohm_m2": 101, "resistivity_times_mean_free_path_along_worst_axis_1e-16_ohm_m2": 114, "spin_polarisation_of_current_percent": 99}, "ground_state": {"method": "r²SCAN", "program": "dft", "energy_above_hull_meV_per_atom": 0, "magnetic_order": "ferromagnetic"}, "notes_on_the_results": {"notes": ["The plasma frequency is 0.81 eV in the ab plane and 0.70 along c, with a root mean square of 0.77.", "The resistivity times λ is 101 × 10⁻¹⁶ Ω m² in the ab plane and 114 along c, with a harmonic mean of 105.", "The mean plasma frequency is 0.77 eV for the majority spin and 0.05 eV for the minority spin, which add in squares. In these sums the two spins have 0.24 and 0.00 states per eV and atom. With one relaxation time, the current's spin polarisation is 99%, in favour of the majority spin.", "The remaining notes are on the crystal's structure and ground state.", "The Re ions lie on a symmetry axis and, by a rough count from the net moment, may have their d level partly filled. Uniform strains that split it led to no clearly lower state, but no run started from a Jahn–Teller distortion that alternates from ion to ion. So r²SCAN could have missed a gap that needs such a distortion, or an order of the orbitals or charges.", "The ground state's Fermi level lies about 0.2 eV above a gap of about 2.4 eV, with 1 electron between them for every 19 atoms.", "Spin–orbit coupling takes the ground state's density of states at the Fermi level from 0.28 to 0.33 per eV per atom."]}, "run_times": {"this_property": ["r²SCAN single point with band energies, 10 runs (19 atoms, 392 k-points, spin-polarised): from 26 s (bands at 213 k-points) to 2.9 min (bands at 757 k-points) on 16 vCPUs, summing to 13 min.", "BoltzTraP2, band interpolation and Boltzmann transport, 5 runs (19 atoms, 9 bands): from 3 s (35 irreducible k-points) to 21 s (1,513 irreducible k-points) on 4 vCPUs, summing to 37 s.", "Together these used 3.4 vCPU-hours."]}}